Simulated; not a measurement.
{"formula": "Fr2AgI5", "space_group": "Fmmm", "property": "Bader charges", "method": {"name": "r²SCAN+rVV10, with Bader's analysis of the density", "program": "our DFT code", "known_error": "In our tests on over 100 crystals, our DFT code's and VASP's mean charges of an element differed by 0.01 e in the median, and by about 0.3 e at most, in perchlorates, where our DFT code's match a calculation with all the electrons."}, "notes": ["Sites are numbered by element in the order of the structure's list, and are given only where an element's atoms differ by 0.05 e or more.", "A Bader charge is not an oxidation state: in a salt it's usually smaller, and in an alloy it also counts how the atoms share the space.", "Our own script averages the atoms' charges, and gives any maximum of the density on a bond between two like atoms of a non-metal or metalloid to those atoms.", "The values leave out spin–orbit coupling.", "The remaining notes are on the crystal's structure and ground state.", "Nearly all the compounds of Fr from which the hull is built are copies of like elements' compounds, so a missing competing phase is likelier than usual.", "The gap of a halide in r²SCAN+rVV10 is typically 25 to 35% too narrow, by our tests."], "structure": {"cell": {"a": 9.234, "b": 12.352, "c": 13.285}, "sites": [["Fr", "8f", 0.25, 0.25, 0.25], ["Ag", "4a", 0, 0, 0], ["I", "4b", 0, 0, 0.5], ["I", "8h", 0, 0.2589, 0], ["I", "8i", 0, 0, 0.1995]], "relaxed_in": "r²SCAN+rVV10", "starting_structure": "a guess, made by putting other elements into another crystal's structure, with its cell estimated from like compounds, by learned potentials and a fit to DFT's volumes"}, "values": {"mean_charges_e": {"Fr": 0.83, "Ag": 0.31, "I": -0.39}, "charges_of_unlike_sites_e": {"I1": -0.07, "I2": -0.41, "I3": -0.54}, "mean_basin_volumes_Å3": {"Fr": 45.2, "Ag": 28.9, "I": 51.4}}, "ground_state": {"method": "r²SCAN+rVV10", "program": "our DFT code", "energy_above_hull_meV_per_atom": 41, "magnetic_order": "none"}, "notes_on_the_results": {"notes": ["The remaining notes are on the crystal's structure and ground state.", "The crystal's relaxation began in space group Fmm2 with 8 atoms in the primitive cell, and ended within 0.03 Å of the higher symmetry of space group Fmmm."]}, "run_times": {"this_property": ["Our DFT code, r²SCAN+rVV10 single point with Bader charges (8 atoms, 105 k-points): 1.7 min on 4 vCPUs (Intel Xeon)."]}}